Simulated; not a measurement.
{"material": "Fm-3m Pb(110) on Fm-3m CoO(100)", "family": "metals on semiconductors and insulators", "design": {"substrate": "CoO", "film": "Pb", "fit": 1}, "method": "One abrupt interface between two stoichiometric slabs in vacuum, at 0 K, with the film strained to the substrate. Indices are on the axes of each space group's standard setting. Each crystal was relaxed beforehand in r²SCAN+rVV10 in VASP. The learned potential PET-MAD ranked its faces and endings, and with D3 chose the arrangement, and but for magnetic metals and some other magnets set the film's thinning and inner displacements and each slab's far face, which DFT holds as they are. r²SCAN+rVV10 in our DFT code (PAW, 480 eV, dipole correction) relaxed up to 6 Å on each side of the interface, and the same atoms of each slab alone, for up to three pairs of endings. The values are those of the pair with the highest work of separation less the cost of its two cuts, which is the potential's less what the bare slabs gain in DFT. Band edges are those of the unstrained bulk crystals in HSE06, plus any spin–orbit shift from r²SCAN in VASP, lined up by the atoms' potentials in each slab's middle, and followed to the interface along any field there.", "check_against_measurements": {"summary": "The barriers were compared with published measurements on 249 pairs, whatever face was measured and with a pair's two barriers related by its measured gap, and were 0.45 eV off for electrons and 0.53 for holes (root mean square), with the largest misses on wide gaps. Their differences between two substrates under one metal beat predicting none, though for electrons only narrowly without the gaps of over 5 eV, but those between two metals on one substrate didn't: they were 0.44 eV off against 0.38, though 70% of those measured at 0.2 eV or more had the right sign. The works were compared with those of 62 pairs, mostly from liquid drops on ceramics or glass and then raised by 28% (the median by which the solid metals' calculated surface energies exceed their liquids' measured surface tensions), and were 0.76 J/m² too high on average, most of all on nitrides, SiC and diamond, and their differences were worse than predicting none (1.04 against 0.54 J/m²). The dipole is unchecked. Where two metals' barriers were calculated to differ by 0.65 eV or more, the measured difference was typically a third of that, so a ranking of metals is the calculation's, and may not hold in real contacts. The 25 electron barriers that were calculated at 0.6 eV or less, with 1.5 eV or more for holes, were 0.5 eV too low on average. About a fifth of the library was added after this comparison: most of its magnets, ordered alloys and semimetals, every crystal of over 24 atoms, and those with Pr, Nd or a noble gas. Eleven electron barriers with those metals, seven of them Cr's, were then 0.77 eV off, or 0.43 without Cr on BN, which was 2.2 eV too low. Three more were stopped unfinished.", "properties": {"electron barrier": {"bar": "missed, with an error in a change of substrate of 0.63 eV, against a bar of 0.40 and 1.31 for predicting no change", "least_change_taken_as_resolved": "0.65 eV"}, "hole barrier": {"bar": "missed, with an error in a change of substrate of 0.80 eV, against a bar of 0.40 and 1.71 for predicting no change", "least_change_taken_as_resolved": "0.8 eV"}}, "failed": {"a barrier's change between two metals on one substrate": "an error of 0.44 eV, against a bar of 0.40 and 0.38 for predicting no change", "work of separation": "an error in a change of 1.04 J/m², against a bar of 0.45 and 0.54 for predicting no change"}}, "known_limit": "Against measurements of liquid metals on crystals with a gap, this method's works of separation did worse than predicting no change. They are those of ideal, clean faces, and can be many times the measured ones, above all on diamond, SiC and nitrides. Our DFT code often warns that a k-mesh, which is shifted off Γ, lacks the crystal's symmetry. For 107 bulk crystals with that warning, the HSE06 gaps were within 0.1 eV of VASP's. Its effect on the slabs is untested.", "warnings": ["HSE06 can miss a magnet's gap by over 1 eV. It makes those of iron(III)'s and chromium(III)'s oxides too wide, and those of manganese(II)'s compounds too narrow.", "Nothing tests how far the two crystals would react in time, or whether this interface could be grown. Other faces, endings or oxygen contents can give very different values."], "caution": "Some of these results are doubtful; see the notes after them.", "substrate": {"formula": "CoO", "space_group": "Fm-3m", "lattice_lengths_A": [4.215, 4.215, 4.215], "face": "(100)", "cells_in_the_ending": 1, "outer_planes_before_relaxing": "Co₂O₂, Co₂O₂ at 2.1 Å", "on_the_relaxed_bare_face": "each element's outermost atom lies at a depth of 0.0 Å for O and 0.0 Å for Co", "space_group_note": "The group is that without the spins. The cell was relaxed in a magnetic order of lower symmetry.", "hse06_gap_eV": 3.61, "r2scan_rvv10_gap_without_spin_orbit_coupling_eV": 0.82, "spin_orbit_coupling_included": false, "bare_ionisation_energy_eV": 5.26, "bare_electron_affinity_eV": 1.65}, "film": {"formula": "Pb", "space_group": "Fm-3m", "lattice_lengths_A": [4.963, 4.963, 4.963], "face": "(110)", "cells_in_the_ending": 1, "outer_planes_before_relaxing": "Pb, Pb at 1.8 Å", "note": "The lattice lengths are the unstrained crystal's, and the bare levels the strained film's.", "bare_work_function_eV": 3.89}, "fit": "3 cells of Pb(110) on 3 of CoO(100), with [1-1-2] along [01-1], in 53.3 Å² and 153 atoms; the film is strained by +4.1% and −2.0% in the plane and −0.7% along its normal", "values": {"electron_barrier_eV": 2.04, "hole_barrier_eV": 1.57, "work_of_separation_J_per_m2": 0.68, "shortest_distance_across_A": 2.85, "interface_dipole_eV": 0.2}, "standard_errors": {}, "definitions": {"electron_barrier_eV": "The substrate's conduction edge less the Fermi level.", "hole_barrier_eV": "The Fermi level less the substrate's valence edge.", "work_of_separation_J_per_m2": "The energy to part the interface into two relaxed slabs, with the film still strained.", "shortest_distance_across_A": "The shortest distance between an atom of the substrate and one of the film.", "interface_dipole_eV": "How far joining raises the film's levels against the substrate's, from where a common vacuum level puts them."}, "search": ["the learned potential PET-MAD, with D3's dispersion, relaxed 32 placings, and has a work of separation of 0.42 J/m² for this one", "CoO ends, before relaxing and in one cell of its face, in Co₂O₂, Co₂O₂ at 2.1 Å", "the potential has no spin, and was given Mg in place of Co"], "other_endings": [], "bonding": "shortest distance across 2.85 Å (Pb–O, the film's atom first); contacts within 1.17 times their covalent radii and 0.7 Å of both atoms' shortest: Pb–Co 5.6 per nm² at 2.90–3.08 Å", "magnetism": ["bulk CoO is antiferromagnetic, with 2.6 µB on Co, which came lowest from 3 collinear starts in VASP's r²SCAN before it was relaxed; longer and non-collinear orders weren't tried, and the real crystal's may differ", "in our DFT code's spheres, which differ from VASP's, its magnetic atoms nearest the interface have 2.4 to 2.5 µB on Co, against 2.5 µB on Co at the bare face; inside the slab they have 2.5 µB on Co", "CoO's cells are counted as magnetic ones, and its slab's moments needn't cancel", "with spins started as in the bulk, the joined cell has 0.0 µB, and its parts 0.0"], "moments_of_the_structures_atoms_bohr_magnetons": [2.48, 0.04, -2.48, -0.04, 2.5, -0.02, -2.5, 0.02, 2.48, 0.0, -2.48, -0.0, 2.49, -0.0, -2.49, 0.0, 2.5, 0.0, -2.5, -0.0, 2.5, -0.0, -2.5, 0.0, 2.5, -0.0, -2.5, 0.0, 2.5, -0.0, -2.5, 0.0, 2.5, -0.0, -2.5, 0.0, 2.5, 0.01, -2.49, -0.01, 2.47, -0.04, -2.44, 0.04, 2.48, 0.04, -2.48, -0.04, 2.5, -0.02, -2.5, 0.02, 2.48, 0.0, -2.48, -0.0, 2.49, -0.0, -2.49, 0.0, 2.5, 0.0, -2.5, -0.0, 2.5, -0.0, -2.5, 0.0, 2.5, -0.0, -2.5, 0.0, 2.5, -0.0, -2.5, 0.0, 2.5, -0.0, -2.5, 0.0, 2.5, 0.01, -2.49, -0.01, 2.44, -0.04, -2.47, 0.04, 2.48, 0.04, -2.48, -0.04, 2.5, -0.02, -2.5, 0.02, 2.48, 0.0, -2.48, -0.0, 2.49, -0.0, -2.49, 0.0, 2.5, 0.0, -2.5, -0.0, 2.5, -0.0, -2.5, 0.0, 2.5, -0.0, -2.5, 0.0, 2.5, -0.0, -2.5, 0.0, 2.5, -0.0, -2.5, 0.0, 2.49, 0.02, -2.5, -0.01, 2.45, -0.04, -2.47, 0.02, 0.0, -0.0, -0.0, 0.0, 0.0, 0.01, -0.01, 0.0, -0.0, -0.0, -0.0, 0.01, -0.0, -0.02, -0.01, 0.0, 0.0, -0.0, -0.01, -0.0, 0.03], "structure": {"cell_A": [[0.0, 5.957, 0.0], [-8.947, 0.0, 0.0], [0.0, 0.0, 48.0]], "symbols": "Co O Co O Co O Co O Co O Co O Co O Co O Co O Co O Co O Co O Co O Co O Co O Co O Co O Co O Co O Co O Co O Co O Co O Co O Co O Co O Co O Co O Co O Co O Co O Co O Co O Co O Co O Co O Co O Co O Co O Co O Co O Co O Co O Co O Co O Co O Co O Co O Co O Co O Co O Co O Co O Co O Co O Co O Co O Co O Co O Co O Co O Co O Co O Co O Co O Co O Pb Pb Pb Pb Pb Pb Pb Pb Pb Pb Pb Pb Pb Pb Pb Pb Pb Pb Pb Pb Pb", "substrate_atoms": 132, "positions_from_the_learned_potential_A": [[-2.99, 2.95, 6.97], [-4.48, 4.44, 6.95], [-2.99, 5.93, 6.97], [-4.48, 1.46, 6.95], [-4.48, 4.44, 9.05], [-2.98, 5.93, 9.07], [-4.48, 1.46, 9.05], [-2.98, 2.95, 9.07], [-2.98, 5.93, 11.14], [-4.47, 1.46, 11.15], [-2.98, 2.95, 11.13], [-4.47, 4.44, 11.15], [-4.47, 1.46, 13.23], [-2.98, 2.95, 13.23], [-4.47, 4.44, 13.23], [-2.98, 5.93, 13.23], [-2.98, 2.96, 15.33], [-4.47, 4.45, 15.33], [-2.98, 5.93, 15.33], [-4.47, 1.47, 15.33], [-4.47, 4.45, 17.44], [-2.98, 5.94, 17.44], [-4.47, 1.47, 17.44], [-2.98, 2.96, 17.44], [-2.98, 5.94, 19.55], [-4.47, 1.47, 19.55], [-2.98, 2.96, 19.55], [-4.47, 4.45, 19.55], [-4.47, 1.48, 21.66], [-2.98, 2.97, 21.66], [-4.47, 4.46, 21.66], [-2.98, 5.95, 21.66], [-2.98, 2.97, 23.75], [-4.47, 4.46, 23.73], [-2.98, 5.95, 23.75], [-4.47, 1.48, 23.73], [-4.47, 4.46, 25.84], [-2.98, 5.95, 25.81], [-4.47, 1.48, 25.84], [-2.98, 2.97, 25.81], [-5.96, 5.95, 27.93], [-4.47, 1.47, 27.9], [-5.96, 2.97, 27.95], [-4.47, 4.46, 27.91], [-0.0, 2.95, 6.97], [-1.49, 4.44, 6.95], [-0.0, 5.93, 6.97], [-1.49, 1.46, 6.95], [-1.49, 4.44, 9.05], [-0.0, 5.93, 9.07], [-1.49, 1.46, 9.05], [-0.0, 2.95, 9.07], [-0.0, 5.93, 11.14], [-1.49, 1.46, 11.15], [-0.0, 2.95, 11.13], [-1.49, 4.44, 11.15], [-1.49, 1.46, 13.23], [-0.0, 2.95, 13.23], [-1.49, 4.44, 13.23], [-0.0, 5.93, 13.23], [-0.0, 2.96, 15.33], [-1.49, 4.45, 15.33], [-0.0, 5.93, 15.33], [-1.49, 1.47, 15.33], [-1.49, 4.45, 17.44], [-0.0, 5.94, 17.44], [-1.49, 1.47, 17.44], [-0.0, 2.96, 17.44], [0.0, 5.94, 19.55], [-1.49, 1.47, 19.55], [-0.0, 2.96, 19.55], [-1.49, 4.45, 19.55], [-1.49, 1.48, 21.66], [-0.0, 2.97, 21.66], [-1.49, 4.46, 21.66], [0.0, 5.95, 21.66], [-8.95, 2.97, 23.75], [-1.49, 4.46, 23.73], [-8.95, 5.95, 23.75], [-1.49, 1.48, 23.73], [-1.49, 4.46, 25.84], [-8.94, 5.95, 25.82], [-1.49, 1.48, 25.84], [-8.94, 2.97, 25.81], [-2.98, 5.94, 27.93], [-1.48, 1.48, 27.91], [-2.98, 2.97, 27.93], [-1.49, 4.45, 27.91], [-5.97, 2.95, 6.97], [-7.46, 4.44, 6.95], [-5.97, 5.93, 6.97], [-7.46, 1.46, 6.95], [-7.46, 4.44, 9.05], [-5.97, 5.93, 9.07], [-7.46, 1.46, 9.05], [-5.97, 2.95, 9.07], [-5.97, 5.93, 11.14], [-7.46, 1.46, 11.15], [-5.97, 2.95, 11.13], [-7.46, 4.44, 11.15], [-7.46, 1.46, 13.23], [-5.96, 2.95, 13.23], [-7.46, 4.44, 13.23], [-5.96, 5.93, 13.23], [-5.96, 2.96, 15.33], [-7.46, 4.45, 15.33], [-5.96, 5.93, 15.33], [-7.46, 1.47, 15.33], [-7.46, 4.45, 17.44], [-5.96, 5.94, 17.44], [-7.46, 1.47, 17.44], [-5.96, 2.96, 17.44], [-5.96, 5.94, 19.55], [-7.46, 1.47, 19.55], [-5.96, 2.96, 19.55], [-7.46, 4.45, 19.55], [-7.46, 1.48, 21.66], [-5.96, 2.97, 21.66], [-7.46, 4.46, 21.66], [-5.96, 5.95, 21.66], [-5.96, 2.97, 23.75], [-7.46, 4.46, 23.73], [-5.96, 5.95, 23.75], [-7.45, 1.48, 23.73], [-7.45, 4.46, 25.84], [-5.96, 5.95, 25.81], [-7.45, 1.48, 25.84], [-5.96, 2.97, 25.81], [-0.0, 5.95, 27.94], [-7.45, 1.48, 27.91], [-8.94, 2.96, 27.92], [-7.45, 4.46, 27.91], [-8.2, 4.87, 41.05], [-8.22, 1.89, 39.59], [-8.2, 4.87, 37.77], [-8.21, 1.89, 36.04], [-8.16, 4.86, 34.27], [-8.21, 1.89, 32.43], [-8.04, 4.82, 31.0], [-2.24, 0.9, 41.05], [-2.25, 3.88, 39.59], [-2.24, 0.9, 37.77], [-2.24, 3.88, 36.04], [-2.19, 0.88, 34.27], [-2.23, 3.82, 32.43], [-2.08, 0.82, 31.01], [-5.22, 2.88, 41.05], [-5.24, 5.86, 39.59], [-5.22, 2.89, 37.77], [-5.22, 5.86, 36.04], [-5.17, 2.87, 34.27], [-5.22, 5.83, 32.45], [-5.09, 2.81, 31.05]], "relaxed_positions_A": [[-2.99, 2.95, 6.97], [-4.48, 4.44, 6.95], [-2.99, 5.93, 6.97], [-4.48, 1.46, 6.95], [-4.48, 4.44, 9.05], [-2.98, 5.93, 9.07], [-4.48, 1.46, 9.05], [-2.98, 2.95, 9.07], [-2.98, 5.93, 11.14], [-4.47, 1.46, 11.15], [-2.98, 2.95, 11.13], [-4.47, 4.44, 11.15], [-4.47, 1.46, 13.23], [-2.98, 2.95, 13.23], [-4.47, 4.44, 13.23], [-2.98, 5.93, 13.23], [-2.98, 2.96, 15.33], [-4.47, 4.45, 15.33], [-2.98, 5.93, 15.33], [-4.47, 1.47, 15.33], [-4.47, 4.45, 17.44], [-2.98, 5.94, 17.44], [-4.47, 1.47, 17.44], [-2.98, 2.96, 17.44], [-2.98, 5.94, 19.55], [-4.47, 1.47, 19.55], [-2.98, 2.96, 19.55], [-4.47, 4.45, 19.55], [-4.47, 1.48, 21.66], [-2.98, 2.97, 21.66], [-4.47, 4.46, 21.66], [-2.98, 5.95, 21.66], [-2.98, 2.97, 23.77], [-4.47, 4.46, 23.77], [-2.98, 5.94, 23.78], [-4.47, 1.48, 23.77], [-4.47, 4.46, 25.89], [-2.98, 5.94, 25.89], [-4.47, 1.48, 25.89], [-2.98, 2.96, 25.88], [-5.95, 6.0, 28.0], [-4.46, 1.5, 27.95], [-5.96, 3.0, 28.02], [-4.47, 4.49, 27.97], [-0.0, 2.95, 6.97], [-1.49, 4.44, 6.95], [-0.0, 5.93, 6.97], [-1.49, 1.46, 6.95], [-1.49, 4.44, 9.05], [-0.0, 5.93, 9.07], [-1.49, 1.46, 9.05], [-0.0, 2.95, 9.07], [-0.0, 5.93, 11.14], [-1.49, 1.46, 11.15], [-0.0, 2.95, 11.13], [-1.49, 4.44, 11.15], [-1.49, 1.46, 13.23], [0.0, 2.95, 13.23], [-1.49, 4.44, 13.23], [0.0, 5.93, 13.23], [0.0, 2.96, 15.33], [-1.49, 4.45, 15.33], [0.0, 5.93, 15.33], [-1.49, 1.47, 15.33], [-1.49, 4.45, 17.44], [0.0, 5.94, 17.44], [-1.49, 1.47, 17.44], [0.0, 2.96, 17.44], [0.0, 5.94, 19.55], [-1.49, 1.47, 19.55], [0.0, 2.96, 19.55], [-1.49, 4.45, 19.55], [-1.49, 1.48, 21.66], [0.0, 2.97, 21.66], [-1.49, 4.46, 21.66], [0.0, 5.95, 21.66], [-8.95, 2.97, 23.77], [-1.49, 4.46, 23.77], [-8.94, 5.95, 23.77], [-1.49, 1.48, 23.77], [-1.49, 4.46, 25.9], [-8.94, 5.94, 25.89], [-1.49, 1.48, 25.89], [-8.94, 2.96, 25.88], [-2.99, 5.97, 28.03], [-1.48, 1.53, 27.97], [-2.98, 3.02, 28.01], [-1.48, 4.49, 27.98], [-5.97, 2.95, 6.97], [-7.46, 4.44, 6.95], [-5.97, 5.93, 6.97], [-7.46, 1.46, 6.95], [-7.46, 4.44, 9.05], [-5.97, 5.93, 9.07], [-7.46, 1.46, 9.05], [-5.97, 2.95, 9.07], [-5.97, 5.93, 11.14], [-7.46, 1.46, 11.15], [-5.97, 2.95, 11.13], [-7.46, 4.44, 11.15], [-7.46, 1.46, 13.23], [-5.96, 2.95, 13.23], [-7.46, 4.44, 13.23], [-5.96, 5.93, 13.23], [-5.96, 2.96, 15.33], [-7.46, 4.45, 15.33], [-5.96, 5.93, 15.33], [-7.46, 1.47, 15.33], [-7.46, 4.45, 17.44], [-5.96, 5.94, 17.44], [-7.46, 1.47, 17.44], [-5.96, 2.96, 17.44], [-5.96, 5.94, 19.55], [-7.46, 1.47, 19.55], [-5.96, 2.96, 19.55], [-7.46, 4.45, 19.55], [-7.46, 1.48, 21.66], [-5.96, 2.97, 21.66], [-7.46, 4.46, 21.66], [-5.96, 5.95, 21.66], [-5.96, 2.97, 23.78], [-7.45, 4.46, 23.77], [-5.96, 5.95, 23.77], [-7.45, 1.48, 23.77], [-7.45, 4.46, 25.89], [-5.96, 5.94, 25.88], [-7.45, 1.48, 25.9], [-5.97, 2.96, 25.89], [-0.01, 6.01, 28.01], [-7.45, 1.5, 27.98], [-8.94, 3.01, 28.01], [-7.44, 4.48, 27.97], [-8.17, 4.86, 40.84], [-8.19, 1.89, 39.38], [-8.17, 4.87, 37.56], [-8.18, 1.89, 35.83], [-8.1, 4.87, 34.08], [-8.25, 1.86, 32.13], [-8.07, 4.84, 30.73], [-2.21, 0.89, 40.84], [-2.22, 3.87, 39.38], [-2.21, 0.9, 37.56], [-2.21, 3.87, 35.83], [-2.15, 0.88, 34.06], [-2.26, 3.79, 32.13], [-2.2, 0.84, 30.73], [-5.19, 2.88, 40.84], [-5.2, 5.86, 39.38], [-5.19, 2.88, 37.56], [-5.19, 5.86, 35.83], [-5.13, 2.88, 34.08], [-5.25, 5.82, 32.19], [-5.15, 2.84, 30.81]], "largest_force_eV_per_A": 0.079}, "notes_on_the_results": {"warnings": ["CoO's d shells can be filled in several ways of nearly equal energy, and no lower one was sought, in the bulk or in a slab. Its gap and the work are less sure for that."]}, "run_times": ["structure search with the learned potential PET-MAD and D3 (153 atoms): 192 s on 16 vCPUs (Intel Xeon).", "r²SCAN+rVV10 potentials and edges of a bulk crystal in our DFT code (4 atoms): 25 s on 16 vCPUs (AMD EPYC).", "HSE06 band edges of a bulk crystal in our DFT code (4 atoms): 16 s on 16 vCPUs (Intel Xeon).", "r²SCAN+rVV10 relaxation of a slab in our DFT code, 4 runs (21 to 153 atoms): 32 to 3,776 s each on 16 vCPUs (AMD EPYC).", "r²SCAN+rVV10 single point of a slab in our DFT code, 2 runs (132 to 153 atoms): 257 to 1,171 s each on 60 vCPUs (Intel Xeon).", "r²SCAN+rVV10 single point of a slab in our DFT code (21 atoms): 42 s on 16 vCPUs (Intel Xeon)."]}